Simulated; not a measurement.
{"material": "Pm-3m YPt₃(110) on F-43m InSb(110)", "family": "metals on semiconductors and insulators", "design": {"substrate": "InSb", "film": "YPt3", "fit": 1}, "method": "One abrupt interface between two stoichiometric slabs in vacuum, at 0 K, with the film strained to the substrate. Indices are on the axes of each space group's standard setting. Each crystal was relaxed beforehand in r²SCAN+rVV10 in VASP. The learned potential PET-MAD ranked its faces and endings, and with D3 chose the arrangement, and but for magnetic metals and some other magnets set the film's thinning and inner displacements and each slab's far face, which DFT holds as they are. r²SCAN+rVV10 in our DFT code (PAW, 480 eV, dipole correction) relaxed up to 6 Å on each side of the interface, and the same atoms of each slab alone, for up to three pairs of endings. The values are those of the pair with the highest work of separation less the cost of its two cuts, which is the potential's. Band edges are those of the unstrained bulk crystals in HSE06, plus any spin–orbit shift, lined up by the atoms' potentials in each slab's middle, and followed to the interface along any field there. The spin–orbit shifts of InSb are HSE06's own, on that build. They're how far the whole zone's edges move, against the mean potential, when the coupling is turned on.", "check_against_measurements": {"summary": "The barriers were compared with published measurements on 249 pairs, whatever face was measured and with a pair's two barriers related by its measured gap, and were 0.45 eV off for electrons and 0.53 for holes (root mean square), with the largest misses on wide gaps. Their differences between two substrates under one metal beat predicting none, though for electrons only narrowly without the gaps of over 5 eV, but those between two metals on one substrate didn't: they were 0.44 eV off against 0.38, though 70% of those measured at 0.2 eV or more had the right sign. The works were compared with those of 62 pairs, mostly from liquid drops on ceramics or glass and then raised by 28% (the median by which the solid metals' calculated surface energies exceed their liquids' measured surface tensions), and were 0.76 J/m² too high on average, most of all on nitrides, SiC and diamond, and their differences were worse than predicting none (1.04 against 0.54 J/m²). The dipole is unchecked. Where two metals' barriers were calculated to differ by 0.65 eV or more, the measured difference was typically a third of that, so a ranking of metals is the calculation's, and may not hold in real contacts. The 25 electron barriers that were calculated at 0.6 eV or less, with 1.5 eV or more for holes, were 0.5 eV too low on average. About a fifth of the library was added after this comparison: most of its magnets, ordered alloys and semimetals, every crystal of over 24 atoms, and those with Pr, Nd or a noble gas. Eleven electron barriers with those metals, seven of them Cr's, were then 0.77 eV off, or 0.43 without Cr on BN, which was 2.2 eV too low. Three more were stopped unfinished.", "properties": {"electron barrier": {"bar": "missed, with an error in a change of substrate of 0.63 eV, against a bar of 0.40 and 1.31 for predicting no change", "least_change_taken_as_resolved": "0.65 eV"}, "hole barrier": {"bar": "missed, with an error in a change of substrate of 0.80 eV, against a bar of 0.40 and 1.71 for predicting no change", "least_change_taken_as_resolved": "0.8 eV"}}, "failed": {"a barrier's change between two metals on one substrate": "an error of 0.44 eV, against a bar of 0.40 and 0.38 for predicting no change", "work of separation": "an error in a change of 1.04 J/m², against a bar of 0.45 and 0.54 for predicting no change"}}, "known_limit": "Against measurements of liquid metals on crystals with a gap, this method's works of separation did worse than predicting no change. They are those of ideal, clean faces, and can be many times the measured ones, above all on diamond, SiC and nitrides. Our DFT code often warns that a k-mesh, which is shifted off Γ, lacks the crystal's symmetry. For 107 bulk crystals with that warning, the HSE06 gaps were within 0.1 eV of VASP's. Its effect on the slabs is untested.", "warnings": ["Nothing tests how far the two crystals would react in time, or whether this interface could be grown. Other faces, endings or oxygen contents can give very different values."], "caution": "Some of these results are doubtful; see the notes after them.", "substrate": {"formula": "InSb", "space_group": "F-43m", "lattice_lengths_A": [6.528, 6.528, 6.528], "face": "(110)", "cells_in_the_ending": 1, "outer_planes_before_relaxing": "InSb, InSb at 2.3 Å", "on_the_relaxed_bare_face": "each element's outermost atom lies at a depth of 0.0 Å for Sb and 0.8 Å for In", "hse06_gap_eV": 0.06, "r2scan_rvv10_gap_without_spin_orbit_coupling_eV": 0.09, "spin_orbit_coupling_included": true, "bare_ionisation_energy_eV": 4.56, "bare_electron_affinity_eV": 4.5}, "film": {"formula": "YPt3", "space_group": "Pm-3m", "lattice_lengths_A": [4.088, 4.088, 4.088], "face": "(110)", "cells_in_the_ending": 1, "outer_planes_before_relaxing": "Pt₂, YPt at 1.4 Å, Pt₂ at 2.9 Å", "on_the_relaxed_bare_face": "each element's outermost atom lies at a depth of 0.0 Å for Pt and 1.3 Å for Y", "note": "The lattice lengths are the unstrained crystal's, and the bare levels the strained film's.", "bare_work_function_eV": 5.01}, "fit": "4 cells of YPt₃(110) on 3 of InSb(110), with [001] along [1-1-2], in 90.4 Å² and 124 atoms; the film is strained by −2.2% and −2.2% in the plane and +2.3% along its normal", "values": {"electron_barrier_eV": -0.05, "hole_barrier_eV": 0.11, "work_of_separation_J_per_m2": 2.71, "shortest_distance_across_A": 2.54, "interface_dipole_eV": 0.56}, "standard_errors": {"electron_barrier_eV": 0.2, "hole_barrier_eV": 0.2, "interface_dipole_eV": 0.2}, "definitions": {"electron_barrier_eV": "The substrate's conduction edge less the Fermi level.", "hole_barrier_eV": "The Fermi level less the substrate's valence edge.", "work_of_separation_J_per_m2": "The energy to part the interface into two relaxed slabs, with the film still strained.", "shortest_distance_across_A": "The shortest distance between an atom of the substrate and one of the film.", "interface_dipole_eV": "How far joining raises the film's levels against the substrate's, from where a common vacuum level puts them.", "standard_errors": "Rough allowances for tied endings, a field in a slab, charge in r²SCAN's bands or a semimetal's gap on the k-mesh. They aren't statistical, and leave out the method's own error."}, "search": ["the learned potential PET-MAD, with D3's dispersion, relaxed 32 placings of 3 pairs of endings, and has a work of separation of 2.79 J/m² for this one", "InSb ends, before relaxing and in one cell of its face, in InSb, InSb at 2.3 Å", "YPt₃ ends, before relaxing and in one cell of its face, in Pt₂, YPt at 1.4 Å, Pt₂ at 2.9 Å"], "other_endings": null, "bonding": "shortest distance across 2.54 Å (Pt–Sb, the film's atom first); contacts within 1.17 times their covalent radii and 0.7 Å of both atoms' shortest: Pt–Sb 12.2 per nm² at 2.54–2.95 Å, Pt–In 13.3 per nm² at 2.61–3.00 Å, Y–Sb 1.1 per nm² at 3.18 Å", "structure": {"cell_A": [[4.616, 6.528, 0.0], [-9.231, 6.528, 0.0], [0.0, 0.0, 48.0]], "symbols": "In Sb In Sb In Sb In Sb In Sb In Sb In Sb In Sb In Sb In Sb In Sb In Sb In Sb In Sb In Sb In Sb In Sb In Sb In Sb In Sb In Sb In Sb In Sb In Sb In Sb In Sb In Sb In Sb In Sb In Sb Y Pt Pt Pt Y Pt Pt Pt Y Pt Pt Pt Y Pt Pt Pt Y Pt Pt Pt Y Pt Pt Pt Y Pt Pt Pt Y Pt Pt Pt Y Pt Pt Pt Y Pt Pt Pt Y Pt Pt Pt Y Pt Pt Pt Y Pt Pt Pt Y Pt Pt Pt Y Pt Pt Pt Y Pt Pt Pt", "substrate_atoms": 60, "positions_from_the_learned_potential_A": [[-2.31, 10.26, 8.19], [-4.62, 11.63, 7.38], [-4.61, 6.47, 9.88], [-2.3, 8.11, 9.97], [-2.31, 9.79, 12.25], [-4.62, 11.42, 12.25], [-4.62, 6.53, 14.56], [-2.31, 8.16, 14.56], [-2.31, 9.79, 16.86], [-4.62, 11.42, 16.86], [-4.62, 6.53, 19.17], [-2.31, 8.16, 19.17], [-2.31, 9.79, 21.48], [-4.62, 11.42, 21.48], [-4.62, 6.53, 23.79], [-2.31, 8.16, 23.79], [-2.34, 9.96, 25.88], [-4.61, 11.58, 26.1], [-4.71, 6.3, 28.19], [-2.95, 8.57, 28.24], [2.3, 3.73, 8.19], [0.0, 5.1, 7.38], [-4.61, 13.0, 9.88], [-6.92, 8.11, 9.97], [2.31, 3.26, 12.25], [-0.0, 4.9, 12.25], [0.0, 0.0, 14.56], [-6.92, 8.16, 14.56], [-6.92, 9.79, 16.86], [-0.0, 4.9, 16.86], [0.0, 0.0, 19.17], [-6.92, 8.16, 19.17], [2.31, 3.26, 21.48], [-0.0, 4.9, 21.48], [0.0, 0.0, 23.79], [-6.92, 8.16, 23.79], [2.3, 3.39, 26.1], [-0.08, 5.01, 26.26], [-3.71, 12.3, 28.71], [-6.57, 9.37, 28.98], [-2.31, 3.73, 8.19], [-4.62, 5.1, 7.38], [0.01, 6.47, 9.88], [2.31, 8.11, 9.97], [-2.31, 3.26, 12.25], [-4.62, 4.9, 12.25], [0.0, 6.53, 14.56], [-2.31, 1.63, 14.56], [-2.31, 3.26, 16.86], [-4.62, 4.9, 16.86], [0.0, 6.53, 19.17], [2.31, 8.16, 19.17], [-2.31, 3.26, 21.48], [-4.62, 4.9, 21.48], [0.0, 6.53, 23.79], [-2.31, 1.63, 23.79], [-2.14, 3.07, 26.18], [-4.5, 4.73, 25.95], [-1.29, 5.74, 28.88], [-1.87, 1.33, 28.67], [-1.61, 5.91, 40.62], [0.7, 4.28, 40.37], [0.68, 6.74, 39.19], [3.03, 5.08, 39.19], [0.7, 4.27, 37.58], [-1.61, 5.91, 37.69], [3.01, 5.09, 36.14], [0.69, 6.73, 36.14], [-1.62, 5.92, 34.68], [0.71, 4.27, 34.64], [0.68, 6.68, 33.22], [2.99, 5.05, 33.19], [0.73, 4.28, 31.51], [-1.53, 5.88, 31.73], [3.07, 5.27, 30.06], [0.81, 6.9, 30.19], [-6.23, 9.17, 40.62], [-3.92, 7.54, 40.37], [-3.94, 10.0, 39.19], [-1.59, 8.34, 39.19], [-3.92, 7.54, 37.58], [-6.23, 9.17, 37.69], [-1.6, 8.35, 36.14], [-3.92, 9.99, 36.14], [-6.21, 9.16, 34.68], [-3.92, 7.54, 34.62], [-3.91, 9.98, 33.12], [-1.61, 8.37, 33.16], [-3.89, 7.51, 31.62], [-6.23, 9.18, 31.72], [-1.48, 8.26, 30.28], [-4.07, 10.0, 30.11], [0.7, 9.17, 40.62], [3.01, 7.54, 40.37], [-1.63, 3.47, 39.19], [0.72, 1.81, 39.19], [3.0, 7.54, 37.58], [0.7, 9.17, 37.69], [0.7, 1.82, 36.14], [-1.62, 3.46, 36.14], [0.7, 9.17, 34.66], [3.01, 7.54, 34.7], [-1.57, 3.49, 33.21], [0.72, 1.86, 33.17], [2.98, 7.54, 31.88], [0.69, 9.19, 31.75], [0.49, 1.68, 30.03], [-1.71, 3.41, 30.26], [-3.92, 12.43, 40.62], [-1.61, 10.8, 40.37], [-6.25, 6.74, 39.19], [-3.9, 5.08, 39.19], [-1.61, 10.8, 37.58], [-3.92, 12.43, 37.69], [-3.91, 5.09, 36.14], [-6.23, 6.73, 36.14], [-3.92, 12.43, 34.64], [-1.62, 10.81, 34.62], [-6.23, 6.71, 33.12], [-3.94, 5.09, 33.19], [-1.62, 10.82, 31.55], [-3.95, 12.42, 31.68], [-3.78, 5.06, 30.3], [-6.37, 6.86, 30.15]], "relaxed_positions_A": [[-2.31, 10.26, 8.19], [-4.62, 11.63, 7.38], [-4.61, 6.47, 9.88], [-2.3, 8.11, 9.97], [-2.31, 9.79, 12.25], [-4.62, 11.42, 12.25], [-4.62, 6.53, 14.56], [-2.31, 8.16, 14.56], [-2.31, 9.79, 16.86], [-4.62, 11.42, 16.86], [-4.62, 6.53, 19.17], [-2.31, 8.16, 19.17], [-2.31, 9.79, 21.48], [-4.62, 11.42, 21.48], [-4.62, 6.53, 23.79], [-2.31, 8.16, 23.79], [-2.3, 9.99, 25.85], [-4.6, 11.59, 26.12], [-4.71, 6.3, 28.2], [-2.96, 8.61, 28.21], [2.3, 3.73, 8.19], [0.0, 5.1, 7.38], [-4.61, 13.0, 9.88], [-6.92, 8.11, 9.97], [2.31, 3.26, 12.25], [0.0, 4.9, 12.25], [0.0, 0.0, 14.56], [-6.92, 8.16, 14.56], [-6.92, 9.79, 16.86], [0.0, 4.9, 16.86], [0.0, 0.0, 19.17], [-6.92, 8.16, 19.17], [2.31, 3.26, 21.48], [0.0, 4.9, 21.48], [0.0, 0.0, 23.79], [-6.92, 8.16, 23.79], [2.31, 3.36, 26.13], [-0.05, 5.01, 26.26], [-3.72, 12.3, 28.74], [-6.61, 9.4, 29.01], [-2.31, 3.73, 8.19], [-4.62, 5.1, 7.38], [0.01, 6.47, 9.88], [2.31, 8.11, 9.97], [-2.31, 3.26, 12.25], [-4.62, 4.9, 12.25], [0.0, 6.53, 14.56], [-2.31, 1.63, 14.56], [-2.31, 3.26, 16.86], [-4.62, 4.9, 16.86], [0.0, 6.53, 19.17], [2.31, 8.16, 19.17], [-2.31, 3.26, 21.48], [-4.62, 4.9, 21.48], [0.0, 6.53, 23.79], [-2.31, 1.63, 23.79], [-2.09, 3.03, 26.22], [-4.45, 4.72, 25.94], [-1.25, 5.72, 28.92], [-1.94, 1.34, 28.75], [-1.61, 5.93, 40.64], [0.7, 4.3, 40.39], [0.67, 6.76, 39.21], [3.02, 5.1, 39.21], [0.69, 4.3, 37.6], [-1.61, 5.93, 37.7], [3.01, 5.11, 36.15], [0.69, 6.75, 36.15], [-1.62, 5.94, 34.71], [0.7, 4.29, 34.63], [0.67, 6.7, 33.23], [2.98, 5.08, 33.19], [0.71, 4.28, 31.53], [-1.54, 5.89, 31.78], [3.08, 5.28, 30.11], [0.75, 6.91, 30.28], [-6.23, 9.19, 40.64], [-3.92, 7.56, 40.39], [-3.94, 10.02, 39.21], [-1.59, 8.36, 39.21], [-3.92, 7.56, 37.6], [-6.23, 9.19, 37.7], [-1.61, 8.37, 36.15], [-3.93, 10.01, 36.15], [-6.21, 9.18, 34.71], [-3.92, 7.56, 34.63], [-3.91, 10.01, 33.14], [-1.62, 8.39, 33.17], [-3.89, 7.53, 31.66], [-6.22, 9.2, 31.79], [-1.51, 8.31, 30.27], [-4.07, 10.0, 30.11], [0.69, 9.19, 40.64], [3.0, 7.56, 40.39], [-1.63, 3.5, 39.21], [0.72, 1.84, 39.21], [3.0, 7.56, 37.6], [0.69, 9.19, 37.7], [0.7, 1.85, 36.15], [-1.62, 3.49, 36.15], [0.68, 9.2, 34.69], [3.0, 7.56, 34.7], [-1.58, 3.51, 33.24], [0.73, 1.88, 33.19], [2.99, 7.58, 31.9], [0.68, 9.21, 31.8], [0.47, 1.68, 30.04], [-1.75, 3.45, 30.3], [-3.92, 12.46, 40.64], [-1.61, 10.83, 40.39], [-6.25, 6.76, 39.21], [-3.9, 5.1, 39.21], [-1.61, 10.83, 37.6], [-3.92, 12.46, 37.7], [-3.92, 5.11, 36.15], [-6.24, 6.75, 36.15], [-3.92, 12.45, 34.67], [-1.63, 10.84, 34.61], [-6.23, 6.74, 33.14], [-3.93, 5.11, 33.2], [-1.63, 10.84, 31.58], [-3.94, 12.46, 31.73], [-3.81, 5.08, 30.32], [-6.36, 6.89, 30.17]], "largest_force_eV_per_A": 0.014}, "notes_on_the_results": {"warnings": ["Spin–orbit coupling may close or invert InSb's gap, so its edges may be out by a few tenths of an eV.", "The Fermi level has reached r²SCAN's own conduction band, whose carriers hold it back, so the barriers are less sure. The edges are read just behind the relaxed atoms.", "A negative barrier's size isn't reliable, since the edges were corrected after the charge had settled, and the k-mesh misses the band's extremum. It means that there is little or no barrier, and that the other is about the gap.", "The joined cell has rearranged, moving an atom of In in InSb by 1.6 Å, and another search could end elsewhere.", "The crystals have begun to react or mix, and the values include that. These atoms have lost at least half of their shortest bonds to their own crystal, and are bonded to the other: 1 Sb of InSb (from In to Pt).", "The comparison with measurements had no search of the whole zone, and took every spin–orbit shift from r²SCAN, so it doesn't test how the edges of InSb are found here."], "why_null": "Values of other_endings that aren't known to be sound are left out."}, "run_times": ["structure search with the learned potential PET-MAD and D3 (124 atoms): 257 s on 16 vCPUs (AMD EPYC).", "r²SCAN+rVV10 potentials and edges of a bulk crystal in our DFT code (2 atoms): 5 s on 16 vCPUs (AMD EPYC).", "HSE06 band edges of a bulk crystal in our DFT code (2 atoms): 6 s on 16 vCPUs (AMD EPYC).", "r²SCAN+rVV10 relaxation of a slab in our DFT code, 7 runs (60 to 124 atoms): 30 to 378 s each on 16 vCPUs (AMD EPYC).", "r²SCAN+rVV10 single point of a slab in our DFT code, 7 runs (60 to 124 atoms): 48 to 855 s each on 16 vCPUs (AMD EPYC, Intel Xeon).", "HSE06 band edges of InSb, at listed points and over the zone, in our DFT code (2 atoms): 8 s on 16 vCPUs (AMD EPYC).", "HSE06 band edges of InSb over the zone, without and with spin–orbit coupling, each started from r²SCAN, in our DFT code (2 atoms): 74 s on 16 vCPUs (Intel Xeon)."]}